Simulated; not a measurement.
{"formula": "Sc2P", "space_group": "P4/nmm", "property": "magnetic ground state among collinear orders", "method": {"name": "r²SCAN", "program": "dft", "known_error": "On metals with no moment on V to Ni or in an f shell in our tests, it told rightly whether a magnet has a net moment or is an antiferromagnet in 4 of 7, gave moments to 7 of 18 that have no magnetic order, and made weak magnets' moments several times too large. Its competing phases and elements may have used any of our builds. Put on one zero, their energies agreed within 0.13 meV per atom in nine of ten, but about one magnetic run in fifty ended in another state."}, "notes": ["The moments are spins alone, and a site's is that within a sphere whose radius is about 0.4 of its atom's shortest bond.", "A label such as Sc1 counts that element's sites, in the structure's order.", "The polarisation is averaged over about 0.1 eV."], "caution": "Some of these results are doubtful; see the notes after them.", "values": {"magnetic_order": "ferromagnetic", "kind_of_order_is_decided_in_this_method": false, "net_moment_μB_per_formula_unit": 0.29, "magnetisation_T": 0.06, "site_moments_μB": {"Sc1": 0.23}, "spin_polarisation_at_fermi_level_percent": 13, "list_of_orders": [{"order": "parallel spins", "energy_meV_per_magnetic_atom": 0}, {"order": "spins opposed in all of the Sc1–Sc1 pairs at 7.30 Å", "energy_meV_per_magnetic_atom": 0.5}, {"order": "no moments", "energy_meV_per_magnetic_atom": 5.2}]}, "structure": {"origin_choice": 2, "cell": {"a": 3.906, "c": 7.3}, "sites": [["Sc", "2a", 0.75, 0.25, 0], ["Sc", "2c", 0.25, 0.25, 0.3575], ["P", "2c", 0.25, 0.25, 0.725]], "relaxed_in": "r²SCAN", "starting_structure": "a guess, made by putting other elements into another crystal's structure, and relaxing or resizing it with learned potentials"}, "ground_state": {"method": "r²SCAN", "program": "dft", "energy_above_hull_meV_per_atom": 35}, "notes_on_the_results": {"notes": ["By their coarse meshes of k-points, the list's energies can be several meV off.", "The magnetic order is undecided, since the lowest states are too close to rank with confidence. The values are for one of them. DFT often gives a metal weak moments that the real one lacks, so this one's may not be real.", "This is the lowest state found from nine collinear starts. The list's distances and energies, per magnetic atom, are from rougher runs with fewer k-points, on the structure relaxed from parallel spins. With the full k-points, and relaxed only where that promised a gain, the best other state lies 0.4 meV per magnetic atom higher. The atoms that count as magnetic here are half of the Sc."]}}